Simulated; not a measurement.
{"series": "Reactions with (CH3)3CNH2 in the gas: protolysis, by its H–(CH3)3CNH, at a precursor's N(CH3)2", "what_changes": "the precursor, which may be a fragment of one or the product of its earlier exchanges, and may never have been made", "about": "These values are gathered from the members' own records, and the series may have further members that aren't given here. A pair of members is compared in the methods that have both. The methods disagree on it if two put it in opposite orders, each by more than any stated margin, and it's otherwise too close to tell if one is within that margin. Signs are counted likewise. A percentage is null where the mean size is within the margin. Agreement between methods doesn't show that they're right.", "quantities": [{"quantity": "the reaction's enthalpy at 298 K, in kJ/mol", "methods_and_checks": ["Single points in def2-TZVPD in PySCF, on ωB97X-D3(BJ) structures (or in a few cases ωB97X-V's) that the learned potential OrbMol-v2 proposed, with harmonic thermal terms. Each is one reaction of free molecules in the gas, which was listed by rule, and the pair may react faster in another way. Against measurements on small molecules, ωB97M-V missed three of our five marks. Its reaction enthalpies are off by 7 kJ/mol on average (8%) in 27 cases with no transition metal, which passed, and by 20 (24%) in 14 with one, which missed. Its 16 rates of abstraction are off threefold on average, which passed. Its 12 other rates are off twentyfold, and their changes between like cases by 106%, which missed. The worst are its only two of transition metals: Ti(NMe2)4 with NH3 is ten million times too slow, for no known reason, and Fe(CO)4 with H2, which changes spin, 20,000 times too fast. Its 20 activation energies are off by 7 kJ/mol (42%), which missed. In that order CCSD(T), which lacks that Ti case, is off by 6%, 16%, elevenfold, eightfold and 21%. Four more cases have no calculated rate. Nearly all the rates are of silanes and germanes, and none is of Mo, W, Ru, Rh or Ir, nor of an exchange between centres, a silylation, an addition to an oxo or a transfer of O."], "members": [{"member": "Hf(N(CH3)2)4 + (CH3)3CNH2 → Hf((CH3)3CNH)(N(CH3)2)3 + HN(CH3)2", "ωB97M-V": -4.3, "PW6B95-D3(BJ)": -5.2, "PBE0-D3(BJ)": -1.7, "r²SCAN-D4": -0.8}, {"member": "Mo(N(CH3)2)4 + (CH3)3CNH2 → Mo((CH3)3CNH)(N(CH3)2)3 + HN(CH3)2", "note": "Its own record has doubts.", "ωB97M-V": 3.2, "PW6B95-D3(BJ)": 0.9, "PBE0-D3(BJ)": 4.7, "r²SCAN-D4": 6.2}, {"member": "Nb((CH3)3CN)(N(CH3)2)3 + (CH3)3CNH2 → Nb((CH3)3CNH)((CH3)3CN)(N(CH3)2)2 + HN(CH3)2", "ωB97M-V": -1.7, "PW6B95-D3(BJ)": -1.5, "PBE0-D3(BJ)": -0.2, "r²SCAN-D4": 1.5}, {"member": "SiH3N(CH3)2 + (CH3)3CNH2 → SiH3NHC(CH3)3 + HN(CH3)2", "ωB97M-V": 1.3, "PW6B95-D3(BJ)": 0.3, "PBE0-D3(BJ)": 1.4, "r²SCAN-D4": 1.8}, {"member": "Ta((CH3)3CN)(N(CH3)2)3 + (CH3)3CNH2 → Ta((CH3)3CNH)((CH3)3CN)(N(CH3)2)2 + HN(CH3)2", "ωB97M-V": -3.1, "PW6B95-D3(BJ)": -2.8, "PBE0-D3(BJ)": -1.5, "r²SCAN-D4": 0.2}, {"member": "Ti(N(CH3)2)4 + (CH3)3CNH2 → Ti((CH3)3CNH)(N(CH3)2)3 + HN(CH3)2", "ωB97M-V": 2.4, "PW6B95-D3(BJ)": 1.4, "PBE0-D3(BJ)": 4.6, "r²SCAN-D4": 6.0}], "agreement": {"margin": 4.0, "all methods": {"on_each_member's_sign": {"agree": 0, "disagree": 0, "too_close_to_tell": 6}, "on_each_pair's_order": {"agree": 3, "disagree": 0, "too_close_to_tell": 12}}, "PW6B95-D3(BJ) against ωB97M-V": {"on_each_member's_sign": {"agree": 1, "disagree": 0, "too_close_to_tell": 5}, "on_each_pair's_order": {"agree": 4, "disagree": 0, "too_close_to_tell": 11}, "mean_difference": -0.783, "mean_absolute_difference_as_percent_of_the_mean_size": null, "mean_absolute_difference_in_changes_between_members_as_percent_of_their_mean_size": null}, "PBE0-D3(BJ) against ωB97M-V": {"on_each_member's_sign": {"agree": 0, "disagree": 0, "too_close_to_tell": 6}, "on_each_pair's_order": {"agree": 6, "disagree": 0, "too_close_to_tell": 9}, "mean_difference": 1.58, "mean_absolute_difference_as_percent_of_the_mean_size": null, "mean_absolute_difference_in_changes_between_members_as_percent_of_their_mean_size": null}, "r²SCAN-D4 against ωB97M-V": {"on_each_member's_sign": {"agree": 0, "disagree": 0, "too_close_to_tell": 6}, "on_each_pair's_order": {"agree": 6, "disagree": 0, "too_close_to_tell": 9}, "mean_difference": 2.85, "mean_absolute_difference_as_percent_of_the_mean_size": null, "mean_absolute_difference_in_changes_between_members_as_percent_of_their_mean_size": null}}}, {"quantity": "the enthalpy of the fastest path's highest saddle over the free reactants at 298 K, in kJ/mol", "methods_and_checks": ["Single points in def2-TZVPD in PySCF, on ωB97X-D3(BJ) structures (or in a few cases ωB97X-V's) that the learned potential OrbMol-v2 proposed, with harmonic thermal terms. Each is one reaction of free molecules in the gas, which was listed by rule, and the pair may react faster in another way. Against measurements on small molecules, ωB97M-V missed three of our five marks. Its reaction enthalpies are off by 7 kJ/mol on average (8%) in 27 cases with no transition metal, which passed, and by 20 (24%) in 14 with one, which missed. Its 16 rates of abstraction are off threefold on average, which passed. Its 12 other rates are off twentyfold, and their changes between like cases by 106%, which missed. The worst are its only two of transition metals: Ti(NMe2)4 with NH3 is ten million times too slow, for no known reason, and Fe(CO)4 with H2, which changes spin, 20,000 times too fast. Its 20 activation energies are off by 7 kJ/mol (42%), which missed. In that order CCSD(T), which lacks that Ti case, is off by 6%, 16%, elevenfold, eightfold and 21%. Four more cases have no calculated rate. Nearly all the rates are of silanes and germanes, and none is of Mo, W, Ru, Rh or Ir, nor of an exchange between centres, a silylation, an addition to an oxo or a transfer of O."], "members": [{"member": "Hf(N(CH3)2)4 + (CH3)3CNH2 → Hf((CH3)3CNH)(N(CH3)2)3 + HN(CH3)2", "ωB97M-V": -0.4, "PW6B95-D3(BJ)": 6.0, "PBE0-D3(BJ)": -2.6, "r²SCAN-D4": -3.1}, {"member": "Mo(N(CH3)2)4 + (CH3)3CNH2 → Mo((CH3)3CNH)(N(CH3)2)3 + HN(CH3)2", "note": "Its own record has doubts.", "ωB97M-V": 71.7, "PW6B95-D3(BJ)": 74.2, "PBE0-D3(BJ)": 73.8, "r²SCAN-D4": 73.8}, {"member": "Nb((CH3)3CN)(N(CH3)2)3 + (CH3)3CNH2 → Nb((CH3)3CNH)((CH3)3CN)(N(CH3)2)2 + HN(CH3)2", "ωB97M-V": 14.1, "PW6B95-D3(BJ)": 16.3, "PBE0-D3(BJ)": 9.9, "r²SCAN-D4": 8.9}, {"member": "SiH3N(CH3)2 + (CH3)3CNH2 → SiH3NHC(CH3)3 + HN(CH3)2", "ωB97M-V": 102.7, "PW6B95-D3(BJ)": 103.7, "PBE0-D3(BJ)": 89.6, "r²SCAN-D4": 89.4}, {"member": "Ta((CH3)3CN)(N(CH3)2)3 + (CH3)3CNH2 → Ta((CH3)3CNH)((CH3)3CN)(N(CH3)2)2 + HN(CH3)2", "ωB97M-V": 9.8, "PW6B95-D3(BJ)": 13.6, "PBE0-D3(BJ)": 7.3, "r²SCAN-D4": 6.7}, {"member": "Ti(N(CH3)2)4 + (CH3)3CNH2 → Ti((CH3)3CNH)(N(CH3)2)3 + HN(CH3)2", "ωB97M-V": 46.9, "PW6B95-D3(BJ)": 50.5, "PBE0-D3(BJ)": 42.2, "r²SCAN-D4": 42.1}], "agreement": {"margin": 4.0, "all methods": {"on_each_member's_sign": {"agree": 5, "disagree": 0, "too_close_to_tell": 1}, "on_each_pair's_order": {"agree": 14, "disagree": 0, "too_close_to_tell": 1}}, "PW6B95-D3(BJ) against ωB97M-V": {"on_each_member's_sign": {"agree": 5, "disagree": 0, "too_close_to_tell": 1}, "on_each_pair's_order": {"agree": 14, "disagree": 0, "too_close_to_tell": 1}, "mean_difference": 3.25, "mean_absolute_difference_as_percent_of_the_mean_size": 7.9, "mean_absolute_difference_in_changes_between_members_as_percent_of_their_mean_size": 4.5}, "PBE0-D3(BJ) against ωB97M-V": {"on_each_member's_sign": {"agree": 5, "disagree": 0, "too_close_to_tell": 1}, "on_each_pair's_order": {"agree": 14, "disagree": 0, "too_close_to_tell": 1}, "mean_difference": -4.1, "mean_absolute_difference_as_percent_of_the_mean_size": 11.7, "mean_absolute_difference_in_changes_between_members_as_percent_of_their_mean_size": 11.6}, "r²SCAN-D4 against ωB97M-V": {"on_each_member's_sign": {"agree": 5, "disagree": 0, "too_close_to_tell": 1}, "on_each_pair's_order": {"agree": 14, "disagree": 0, "too_close_to_tell": 1}, "mean_difference": -4.5, "mean_absolute_difference_as_percent_of_the_mean_size": 12.7, "mean_absolute_difference_in_changes_between_members_as_percent_of_their_mean_size": 11.7}}}]}